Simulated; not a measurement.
{"material": "P-3m1 Mg₃Sb₂(0001) on Cmce Bi₂TeO₆(010)", "family": "junctions of semiconductors and insulators", "design": {"substrate": "Bi2TeO6", "film": "Mg3Sb2", "fit": 1}, "method": "One abrupt interface between two stoichiometric slabs in vacuum, at 0 K, with the film strained to the substrate. Indices are on the axes of each space group's standard setting. Each crystal was relaxed beforehand in r²SCAN+rVV10 in VASP. The learned potential PET-MAD ranked its faces and endings, and with D3 chose the arrangement, and but for magnetic metals and some other magnets set the film's thinning and inner displacements and each slab's far face, which DFT holds as they are. r²SCAN+rVV10 in our DFT code (PAW, 480 eV, dipole correction) relaxed up to 6 Å on each side of the interface, and the same atoms of each slab alone, for up to three pairs of endings. The values are those of the pair with the highest work of separation less the cost of its two cuts, which is the potential's less what the bare slabs gain in DFT. Band edges are those of the unstrained bulk crystals in HSE06, plus any spin–orbit shift from r²SCAN in VASP, lined up by the atoms' potentials in each slab's middle, and followed to the interface along any field there.", "check_against_measurements": {"summary": "The valence offsets were compared with published measurements on 103 pairs, whatever face was measured, and the conduction offsets on 40, many of them derived from measured gaps. They were 0.91 and 0.93 eV off (root mean square). Half of the valence offsets were within 0.38 eV, but 19 missed by over 1 eV, and the worst by 3.9 eV. Sorted afterwards, those with a face that is said to be made neutral by a partly filled plane, or with a warning of a field, did no better than predicting no change, and those with a gap of over 6 eV were about 1.2 eV off. The work and the dipole are unchecked. About a fifth of the library was added after this comparison: most of its magnets, ordered alloys and semimetals, every crystal of over 24 atoms, and those with Pr, Nd or a noble gas.", "properties": {"valence offset": {"bar": "missed, with a mean error in a change of 0.92 eV, against a bar of 0.35 and 1.76 for predicting no change", "least_change_taken_as_resolved": "0.95 eV"}, "conduction offset": {"bar": "missed, with a mean error in a change of 0.70 eV, against a bar of 0.35 and 1.42 for predicting no change", "least_change_taken_as_resolved": "0.95 eV"}}}, "known_limit": "Our DFT code often warns that a k-mesh, which is shifted off Γ, lacks the crystal's symmetry. For 107 bulk crystals with that warning, the HSE06 gaps were within 0.1 eV of VASP's. Its effect on the slabs is untested.", "warnings": ["Nothing tests how far the two crystals would react in time, or whether this interface could be grown. Other faces, endings or oxygen contents can give very different values."], "caution": "Some of these results are doubtful; see the notes after them.", "substrate": {"formula": "Bi2TeO6", "space_group": "Cmce", "lattice_lengths_A": [5.362, 16.491, 5.373], "face": "(010)", "cells_in_the_ending": 1, "outer_planes_before_relaxing": "O₂, Bi₂ at 1.3 Å, O₂ at 2.3 Å (the cut goes through a plane of O₄, and leaves it partly filled, with O₂)", "on_the_relaxed_bare_face": "each element's outermost atom lies at a depth of 0.0 Å for O, 1.0 Å for Bi and 4.1 Å for Te", "hse06_gap_eV": 2.97, "r2scan_rvv10_gap_without_spin_orbit_coupling_eV": 2.15, "spin_orbit_coupling_included": true, "bare_ionisation_energy_eV": 8.17, "bare_electron_affinity_eV": 5.21}, "film": {"formula": "Mg3Sb2", "space_group": "P-3m1", "lattice_lengths_A": [4.559, 4.559, 7.203], "face": "(0001)", "cells_in_the_ending": 1, "outer_planes_before_relaxing": "Mg, Sb at 1.0 Å, Mg at 2.6 Å", "on_the_relaxed_bare_face": "each element's outermost atom lies at a depth of 0.0 Å for Mg and 0.8 Å for Sb", "note": "The lattice lengths are the unstrained crystal's, and the bare levels the strained film's.", "hse06_gap_eV": 0.52, "r2scan_rvv10_gap_without_spin_orbit_coupling_eV": 0.54, "spin_orbit_coupling_included": true, "bare_ionisation_energy_eV": 3.26, "bare_electron_affinity_eV": 2.75}, "fit": "5 cells of Mg₃Sb₂(0001) on 3 of Bi₂TeO₆(010), with [1-100] along [10-1], in 86.4 Å² and 262 atoms; the film is strained by −0.1% and −3.9% in the plane and +1.3% along its normal", "values": {"valence_offset_eV": 2.27, "conduction_offset_eV": -0.18, "work_of_separation_J_per_m2": 2.38, "shortest_distance_across_A": 1.88, "interface_dipole_eV": -2.65, "alignment": "straddling (type I), with the lower conduction edge in Mg₃Sb₂ and the higher valence edge in Mg₃Sb₂"}, "standard_errors": {}, "definitions": {"valence_offset_eV": "The film's valence edge less the substrate's.", "conduction_offset_eV": "The film's conduction edge less the substrate's.", "work_of_separation_J_per_m2": "The energy to part the interface into two relaxed slabs, with the film still strained.", "shortest_distance_across_A": "The shortest distance between an atom of the substrate and one of the film.", "interface_dipole_eV": "How far joining raises the film's levels against the substrate's, from where a common vacuum level puts them."}, "search": ["the learned potential PET-MAD, with D3's dispersion, relaxed 32 placings, and has a work of separation of 2.23 J/m² for this one", "Bi₂TeO₆ ends, before relaxing and in one cell of its face, in O₂, Bi₂ at 1.3 Å, O₂ at 2.3 Å (the cut goes through a plane of O₄, and leaves it partly filled, with O₂)", "Mg₃Sb₂ ends, before relaxing and in one cell of its face, in Mg, Sb at 1.0 Å, Mg at 2.6 Å"], "other_endings": [], "bonding": "shortest distance across 1.88 Å (Mg–O, the film's atom first); contacts within 1.17 times their covalent radii and 0.7 Å of both atoms' shortest: Mg–O 11.6 per nm² at 1.88–2.00 Å, Sb–Bi 1.2 per nm² at 3.13 Å", "structure": {"cell_A": [[5.362, 5.373, 0.0], [-10.724, 5.373, 0.0], [0.0, 0.0, 67.2]], "symbols": "O O Bi Bi O O O O Te Te O O O O Bi Bi O O O O Bi Bi O O O O Te Te O O O O Bi Bi O O O O Bi Bi O O O O Te Te O O O O Bi Bi O O O O Bi Bi O O O O Te Te O O O O Bi Bi O O O O Bi Bi O O O O Te Te O O O O Bi Bi O O O O Bi Bi O O O O Te Te O O O O Bi Bi O O O O Bi Bi O O O O Te Te O O O O Bi Bi O O O O Bi Bi O O O O Te Te O O O O Bi Bi O O O O Bi Bi O O O O Te Te O O O O Bi Bi O O Mg Sb Mg Sb Mg Mg Sb Mg Sb Mg Mg Sb Mg Sb Mg Mg Sb Mg Sb Mg Mg Sb Mg Sb Mg Mg Sb Mg Sb Mg Mg Sb Mg Sb Mg Mg Sb Mg Sb Mg Mg Sb Mg Sb Mg Mg Sb Mg Sb Mg Mg Sb Mg Sb Mg Mg Sb Mg Sb Mg Mg Sb Mg Sb Mg Mg Sb Mg Sb Mg Mg Sb Mg Sb Mg Mg Sb Mg Sb Mg Mg Sb Mg Sb Mg Mg Sb Mg Sb Mg Mg Sb Mg Sb Mg Mg Sb Mg Sb Mg", "substrate_atoms": 162, "positions_from_the_learned_potential_A": [[-1.41, 7.09, 6.71], [-4.09, 6.35, 6.72], [-2.46, 5.68, 7.77], [-5.14, 7.75, 7.77], [-2.83, 7.49, 9.04], [-0.15, 5.94, 9.04], [-6.5, 3.77, 10.36], [-3.82, 9.66, 10.36], [-2.72, 8.05, 10.85], [-0.04, 5.38, 10.85], [-4.3, 6.96, 11.31], [-1.62, 6.47, 11.31], [-2.68, 8.45, 12.69], [-5.36, 4.98, 12.69], [-8.04, 5.32, 13.7], [-5.36, 2.74, 13.7], [-4.02, 9.4, 14.97], [-6.7, 4.03, 14.97], [-4.02, 6.72, 15.01], [-1.34, 6.72, 15.01], [-5.36, 5.43, 16.27], [-2.68, 8.01, 16.27], [-0.0, 7.67, 17.29], [-2.68, 5.77, 17.29], [-4.02, 9.4, 18.67], [-6.7, 4.03, 18.67], [-0.0, 8.06, 19.11], [-2.68, 5.37, 19.11], [-1.34, 6.72, 19.55], [-4.02, 6.72, 19.55], [-5.36, 3.08, 20.93], [-8.04, 4.98, 20.93], [-5.36, 5.32, 21.94], [-2.68, 8.11, 21.94], [-6.7, 4.03, 23.21], [-4.02, 9.4, 23.21], [-1.34, 6.72, 23.25], [-4.02, 6.72, 23.25], [-2.68, 5.43, 24.52], [-5.36, 8.01, 24.52], [-2.68, 7.67, 25.53], [-0.0, 5.77, 25.53], [-6.29, 3.69, 27.04], [-3.62, 9.66, 27.07], [-2.62, 8.06, 27.36], [-5.34, 5.38, 27.35], [-4.22, 7.0, 27.94], [-1.56, 6.42, 27.91], [-2.31, 8.54, 29.24], [-5.82, 9.81, 30.21], [-8.7, 4.56, 30.73], [-5.57, 2.96, 30.15], [-4.05, 8.03, 31.29], [-6.75, 4.09, 31.52], [-6.77, 7.09, 6.71], [-9.45, 6.35, 6.72], [-7.82, 5.68, 7.77], [0.22, 2.38, 7.77], [-8.2, 7.49, 9.04], [-5.51, 5.94, 9.04], [-6.5, 9.15, 10.36], [1.54, 4.29, 10.36], [2.64, 2.68, 10.85], [-5.4, 5.38, 10.85], [1.06, 1.59, 11.31], [-6.98, 6.47, 11.31], [2.68, 3.08, 12.69], [-5.36, 10.35, 12.69], [2.68, 5.32, 13.7], [-5.36, 8.11, 13.7], [1.34, 4.03, 14.97], [4.02, 4.03, 14.97], [-9.38, 6.72, 15.01], [-6.7, 6.72, 15.01], [0.0, 0.05, 16.27], [-8.04, 8.01, 16.27], [-5.36, 7.67, 17.29], [-8.04, 5.77, 17.29], [1.34, 4.03, 18.67], [-6.7, 9.4, 18.67], [-5.36, 8.06, 19.11], [-8.04, 5.37, 19.11], [-6.7, 6.72, 19.55], [1.34, 1.34, 19.55], [-5.36, 8.45, 20.93], [2.68, 4.98, 20.93], [-5.36, 10.69, 21.94], [2.68, 2.74, 21.94], [4.02, 4.03, 23.21], [1.34, 4.03, 23.21], [-6.7, 6.72, 23.25], [-9.38, 6.72, 23.25], [-8.04, 5.43, 24.52], [0.0, 2.63, 24.52], [-8.04, 7.67, 25.53], [-5.36, 5.77, 25.53], [-6.35, 8.99, 27.18], [1.77, 4.43, 27.12], [-8.01, 8.07, 27.37], [-10.66, 5.4, 27.39], [1.06, 1.83, 27.83], [-6.99, 6.37, 27.9], [2.65, 3.16, 29.39], [0.21, 4.99, 29.35], [2.92, 5.14, 30.3], [-5.94, 7.64, 30.19], [1.39, 3.87, 31.74], [-6.65, 7.79, 32.22], [-1.41, 1.72, 6.71], [1.27, 6.35, 6.72], [2.91, 5.68, 7.77], [0.22, 7.75, 7.77], [-2.83, 2.12, 9.04], [-0.15, 0.56, 9.04], [-1.14, 3.77, 10.36], [-3.82, 4.29, 10.36], [-2.72, 2.68, 10.85], [5.32, 5.38, 10.85], [1.06, 6.96, 11.31], [-1.62, 1.1, 11.31], [-2.68, 3.08, 12.69], [-0.0, 4.98, 12.69], [-2.68, 5.32, 13.7], [-0.0, 2.74, 13.7], [-4.02, 4.03, 14.97], [-1.34, 4.03, 14.97], [1.34, 6.72, 15.01], [-1.34, 1.34, 15.01], [0.0, 5.43, 16.27], [-2.68, 2.63, 16.27], [-0.0, 2.29, 17.29], [2.68, 5.77, 17.29], [-4.02, 4.03, 18.67], [-1.34, 4.03, 18.67], [-0.0, 2.69, 19.11], [2.68, 5.37, 19.11], [-1.34, 1.34, 19.55], [1.34, 6.72, 19.55], [-0.0, 3.08, 20.93], [-2.68, 4.98, 20.93], [-0.0, 5.32, 21.94], [-2.68, 2.74, 21.94], [-1.34, 4.03, 23.21], [-4.02, 4.03, 23.21], [-1.34, 1.34, 23.25], [1.34, 6.72, 23.25], [2.68, 5.43, 24.52], [0.0, 8.01, 24.52], [-2.68, 2.29, 25.53], [-0.0, 0.39, 25.53], [-0.96, 3.74, 27.1], [-3.64, 4.4, 27.05], [-2.65, 2.72, 27.38], [0.07, 5.41, 27.38], [1.04, 7.13, 27.88], [-1.66, 1.16, 28.02], [-2.48, 3.31, 29.31], [-5.07, 4.88, 29.28], [-2.86, 5.26, 30.17], [-0.05, 3.06, 30.16], [-4.07, 4.11, 31.56], [-1.37, 4.25, 31.56], [-7.0, 9.04, 60.49], [-4.53, 8.29, 59.68], [-6.26, 6.54, 57.94], [-6.97, 9.07, 56.33], [-4.49, 8.32, 55.29], [-6.96, 9.08, 53.39], [-4.48, 8.33, 52.35], [-6.26, 6.55, 50.69], [-6.96, 9.07, 49.03], [-4.49, 8.32, 47.99], [-6.96, 9.08, 46.09], [-4.48, 8.33, 45.05], [-6.26, 6.55, 43.39], [-6.96, 9.07, 41.73], [-4.49, 8.32, 40.69], [-6.96, 9.08, 38.79], [-4.46, 8.41, 37.74], [-6.12, 6.5, 36.52], [4.2, 5.86, 33.45], [-4.93, 8.1, 33.05], [0.5, 6.89, 60.49], [2.98, 6.14, 59.68], [1.24, 4.39, 57.94], [0.54, 6.92, 56.33], [3.02, 6.17, 55.29], [0.55, 6.93, 53.39], [3.02, 6.18, 52.35], [1.25, 4.4, 50.69], [0.54, 6.92, 49.03], [3.02, 6.17, 47.99], [0.55, 6.93, 46.09], [3.02, 6.18, 45.05], [1.25, 4.4, 43.39], [0.54, 6.92, 41.73], [3.02, 6.17, 40.69], [0.55, 6.93, 38.79], [3.01, 6.16, 37.75], [0.94, 5.27, 35.99], [0.34, 7.29, 34.11], [-2.72, 3.41, 32.84], [-0.57, 2.59, 60.49], [-8.82, 7.21, 59.68], [-10.55, 5.46, 57.94], [-0.53, 2.62, 56.33], [-8.78, 7.25, 55.29], [-0.52, 2.64, 53.39], [-8.77, 7.26, 52.35], [-10.55, 5.48, 50.69], [-0.53, 2.63, 49.03], [-8.78, 7.25, 47.99], [-0.52, 2.64, 46.09], [-8.77, 7.26, 45.05], [-10.55, 5.48, 43.39], [-0.53, 2.63, 41.73], [-8.78, 7.25, 40.69], [-0.52, 2.64, 38.79], [-8.7, 7.24, 37.71], [0.05, 0.4, 36.24], [-0.76, 3.0, 34.89], [2.28, 2.52, 32.85], [-8.07, 4.74, 60.49], [-5.6, 3.99, 59.68], [-1.98, 7.61, 57.94], [-8.04, 4.77, 56.33], [-5.56, 4.02, 55.29], [-8.03, 4.79, 53.39], [-5.56, 4.04, 52.35], [-1.97, 7.63, 50.69], [-8.04, 4.77, 49.03], [-5.56, 4.02, 47.99], [-8.03, 4.79, 46.09], [-5.56, 4.04, 45.05], [-1.97, 7.63, 43.39], [-8.04, 4.77, 41.73], [-5.56, 4.02, 40.69], [-8.03, 4.79, 38.79], [-5.6, 3.97, 37.77], [-2.2, 7.97, 35.52], [-9.03, 5.27, 33.83], [-5.51, 4.55, 32.87], [-3.78, 5.82, 60.49], [-1.31, 5.06, 59.68], [-3.05, 3.32, 57.94], [-3.75, 5.85, 56.33], [-1.27, 5.1, 55.29], [-3.74, 5.86, 53.39], [-1.27, 5.11, 52.35], [-3.04, 3.33, 50.69], [-3.75, 5.85, 49.03], [-1.27, 5.1, 47.99], [-3.74, 5.86, 46.09], [-1.27, 5.11, 45.05], [-3.04, 3.33, 43.39], [-3.75, 5.85, 41.73], [-1.27, 5.1, 40.69], [-3.74, 5.86, 38.79], [-1.28, 5.1, 37.8], [-3.33, 3.55, 36.02], [-4.1, 6.05, 34.64], [0.01, 4.87, 32.79]], "relaxed_positions_A": [[-1.41, 7.09, 6.71], [-4.09, 6.35, 6.72], [-2.46, 5.68, 7.77], [-5.14, 7.75, 7.77], [-2.83, 7.49, 9.04], [-0.15, 5.94, 9.04], [-6.5, 3.77, 10.36], [-3.82, 9.66, 10.36], [-2.72, 8.05, 10.85], [-0.04, 5.38, 10.85], [-4.3, 6.96, 11.31], [-1.62, 6.47, 11.31], [-2.68, 8.45, 12.69], [-5.36, 4.98, 12.69], [-8.04, 5.32, 13.7], [-5.36, 2.74, 13.7], [-4.02, 9.4, 14.97], [-6.7, 4.03, 14.97], [-4.02, 6.72, 15.01], [-1.34, 6.72, 15.01], [-5.36, 5.43, 16.27], [-2.68, 8.01, 16.27], [0.0, 7.67, 17.29], [-2.68, 5.77, 17.29], [-4.02, 9.4, 18.67], [-6.7, 4.03, 18.67], [0.0, 8.06, 19.11], [-2.68, 5.37, 19.11], [-1.34, 6.72, 19.55], [-4.02, 6.72, 19.55], [-5.36, 3.08, 20.93], [-8.04, 4.98, 20.93], [-5.36, 5.32, 21.94], [-2.68, 8.11, 21.94], [-6.7, 4.03, 23.21], [-4.02, 9.4, 23.21], [-1.34, 6.72, 23.25], [-4.02, 6.72, 23.25], [-2.68, 5.43, 24.52], [-5.36, 8.01, 24.52], [-2.68, 7.67, 25.53], [0.0, 5.77, 25.53], [-6.28, 3.62, 26.84], [-3.54, 9.71, 26.95], [-2.56, 8.11, 27.36], [-5.37, 5.33, 27.36], [-4.03, 7.19, 28.06], [-1.52, 6.43, 27.88], [-2.07, 8.73, 29.15], [-5.93, 9.92, 30.29], [-8.54, 4.6, 30.78], [-5.6, 2.79, 30.26], [-3.98, 8.07, 31.15], [-6.74, 3.92, 31.7], [-6.77, 7.09, 6.71], [-9.45, 6.35, 6.72], [-7.82, 5.68, 7.77], [0.22, 2.38, 7.77], [-8.2, 7.49, 9.04], [-5.51, 5.94, 9.04], [-6.5, 9.15, 10.36], [1.54, 4.29, 10.36], [2.64, 2.68, 10.85], [-5.4, 5.38, 10.85], [1.06, 1.59, 11.31], [-6.98, 6.47, 11.31], [2.68, 3.08, 12.69], [-5.36, 10.35, 12.69], [2.68, 5.32, 13.7], [-5.36, 8.11, 13.7], [1.34, 4.03, 14.97], [4.02, 4.03, 14.97], [-9.38, 6.72, 15.01], [-6.7, 6.72, 15.01], [0.0, 0.05, 16.27], [-8.04, 8.01, 16.27], [-5.36, 7.67, 17.29], [-8.04, 5.77, 17.29], [1.34, 4.03, 18.67], [-6.7, 9.4, 18.67], [-5.36, 8.06, 19.11], [-8.04, 5.37, 19.11], [-6.7, 6.72, 19.55], [1.34, 1.34, 19.55], [-5.36, 8.45, 20.93], [2.68, 4.98, 20.93], [-5.36, 10.69, 21.94], [2.68, 2.74, 21.94], [4.02, 4.03, 23.21], [1.34, 4.03, 23.21], [-6.7, 6.72, 23.25], [-9.38, 6.72, 23.25], [-8.04, 5.43, 24.52], [0.0, 2.63, 24.52], [-8.04, 7.67, 25.53], [-5.36, 5.77, 25.53], [-6.45, 9.06, 27.19], [1.7, 4.47, 27.01], [-8.1, 8.11, 27.36], [-10.61, 5.4, 27.38], [0.88, 2.02, 27.71], [-7.26, 6.57, 27.99], [2.52, 3.3, 29.31], [0.15, 4.95, 29.25], [2.83, 5.27, 30.19], [-5.87, 7.78, 30.02], [1.52, 3.94, 31.69], [-6.53, 7.6, 32.07], [-1.41, 1.72, 6.71], [1.27, 6.35, 6.72], [2.91, 5.68, 7.77], [0.22, 7.75, 7.77], [-2.83, 2.12, 9.04], [-0.15, 0.56, 9.04], [-1.14, 3.77, 10.36], [-3.82, 4.29, 10.36], [-2.72, 2.68, 10.85], [5.32, 5.38, 10.85], [1.06, 6.96, 11.31], [-1.62, 1.1, 11.31], [-2.68, 3.08, 12.69], [0.0, 4.98, 12.69], [-2.68, 5.32, 13.7], [0.0, 2.74, 13.7], [-4.02, 4.03, 14.97], [-1.34, 4.03, 14.97], [1.34, 6.72, 15.01], [-1.34, 1.34, 15.01], [0.0, 5.43, 16.27], [-2.68, 2.63, 16.27], [0.0, 2.29, 17.29], [2.68, 5.77, 17.29], [-4.02, 4.03, 18.67], [-1.34, 4.03, 18.67], [0.0, 2.69, 19.11], [2.68, 5.37, 19.11], [-1.34, 1.34, 19.55], [1.34, 6.72, 19.55], [0.0, 3.08, 20.93], [-2.68, 4.98, 20.93], [0.0, 5.32, 21.94], [-2.68, 2.74, 21.94], [-1.34, 4.03, 23.21], [-4.02, 4.03, 23.21], [-1.34, 1.34, 23.25], [1.34, 6.72, 23.25], [2.68, 5.43, 24.52], [0.0, 8.01, 24.52], [-2.68, 2.29, 25.53], [0.0, 0.39, 25.53], [-1.03, 3.82, 27.0], [-3.65, 4.3, 27.05], [-2.64, 2.71, 27.38], [0.04, 5.43, 27.36], [1.07, 7.07, 27.9], [-1.66, 1.14, 27.91], [-2.38, 3.22, 29.27], [-4.9, 4.61, 29.56], [-2.94, 5.04, 30.31], [0.09, 3.01, 30.08], [-3.93, 3.76, 31.77], [-1.23, 3.99, 31.58], [-6.9, 9.11, 60.68], [-4.43, 8.36, 59.87], [-6.17, 6.61, 58.13], [-6.87, 9.14, 56.53], [-4.39, 8.39, 55.48], [-6.86, 9.16, 53.59], [-4.39, 8.41, 52.54], [-6.16, 6.63, 50.89], [-6.87, 9.15, 49.23], [-4.39, 8.39, 48.19], [-6.86, 9.16, 46.29], [-4.39, 8.41, 45.24], [-6.16, 6.63, 43.59], [-6.87, 9.15, 41.93], [-4.39, 8.39, 40.89], [-6.86, 9.16, 38.99], [-4.36, 8.47, 37.91], [-6.1, 6.56, 36.67], [4.01, 5.74, 33.58], [-4.82, 8.07, 32.91], [0.6, 6.96, 60.68], [3.08, 6.21, 59.87], [1.34, 4.46, 58.13], [0.64, 6.99, 56.53], [3.12, 6.24, 55.48], [0.65, 7.01, 53.59], [3.12, 6.26, 52.54], [1.35, 4.48, 50.89], [0.64, 7.0, 49.23], [3.12, 6.24, 48.19], [0.65, 7.01, 46.29], [3.12, 6.26, 45.24], [1.35, 4.48, 43.59], [0.64, 7.0, 41.93], [3.12, 6.24, 40.89], [0.65, 7.01, 38.99], [3.12, 6.23, 37.98], [1.16, 5.07, 36.22], [0.33, 7.08, 34.35], [-2.49, 2.95, 32.75], [-0.47, 2.66, 60.68], [-8.72, 7.29, 59.87], [-10.46, 5.54, 58.13], [-0.43, 2.69, 56.53], [-8.68, 7.32, 55.48], [-0.43, 2.71, 53.59], [-8.67, 7.33, 52.54], [-10.45, 5.55, 50.89], [-0.43, 2.7, 49.23], [-8.68, 7.32, 48.19], [-0.43, 2.71, 46.29], [-8.67, 7.33, 45.24], [-10.45, 5.55, 43.59], [-0.43, 2.7, 41.93], [-8.68, 7.32, 40.89], [-0.43, 2.71, 38.99], [-8.64, 7.35, 37.88], [0.21, 0.37, 36.4], [-0.8, 2.91, 35.03], [2.48, 2.59, 32.75], [-7.98, 4.81, 60.68], [-5.5, 4.06, 59.87], [-1.88, 7.69, 58.13], [-7.94, 4.84, 56.53], [-5.46, 4.1, 55.48], [-7.93, 4.86, 53.59], [-5.46, 4.11, 52.54], [-1.87, 7.7, 50.89], [-7.94, 4.85, 49.23], [-5.46, 4.1, 48.19], [-7.93, 4.86, 46.29], [-5.46, 4.11, 45.24], [-1.87, 7.7, 43.59], [-7.94, 4.85, 41.93], [-5.46, 4.1, 40.89], [-7.93, 4.86, 38.99], [-5.5, 4.05, 37.98], [-1.97, 7.3, 36.11], [-9.21, 5.43, 33.71], [-5.38, 4.3, 33.02], [-3.69, 5.89, 60.68], [-1.21, 5.14, 59.87], [-2.95, 3.39, 58.13], [-3.65, 5.92, 56.53], [-1.17, 5.17, 55.48], [-3.64, 5.93, 53.59], [-1.17, 5.18, 52.54], [-2.94, 3.4, 50.89], [-3.65, 5.92, 49.23], [-1.17, 5.17, 48.19], [-3.64, 5.93, 46.29], [-1.17, 5.18, 45.24], [-2.94, 3.4, 43.59], [-3.65, 5.92, 41.93], [-1.17, 5.17, 40.89], [-3.64, 5.93, 38.99], [-1.18, 5.16, 37.98], [-3.43, 3.63, 35.95], [-4.19, 6.13, 34.71], [0.09, 4.72, 32.83]], "largest_force_eV_per_A": 0.206}, "notes_on_the_results": {"warnings": ["Bi₂TeO₆'s bare levels, and so the dipole, are those of its partly filled plane, and may be far from a real surface's. So may the line-up, where the crystals hardly bond.", "The joined cell has rearranged, moving an atom of O in Bi₂TeO₆ by 1.9 Å and an atom of Mg in Mg₃Sb₂ by 2.3 Å, and another search could end elsewhere.", "The crystals have begun to react or mix, and the values include that. These atoms have lost at least half of their shortest bonds to their own crystal, and are bonded to the other: 1 O of Bi₂TeO₆ (from Bi to Mg) and 1 Sb of Mg₃Sb₂ (from Mg to Bi)."]}, "run_times": ["structure search with the learned potential PET-MAD and D3 (262 atoms): 932 s on 16 vCPUs (Intel Xeon).", "r²SCAN+rVV10 potentials and edges of a bulk crystal in our DFT code, 2 runs (5 to 18 atoms): 8 to 9 s each on 16 vCPUs (AMD EPYC).", "HSE06 band edges of a bulk crystal in our DFT code, 2 runs (5 to 18 atoms): 8 to 26 s each on 16 vCPUs (AMD EPYC, Intel Xeon).", "r²SCAN+rVV10 relaxation of a slab in our DFT code, 3 runs (100 to 262 atoms): 124 to 2,431 s each on 16 vCPUs (AMD EPYC).", "r²SCAN+rVV10 single point of a slab in our DFT code, 3 runs (100 to 262 atoms): 75 to 849 s each on 16 vCPUs (AMD EPYC)."]}